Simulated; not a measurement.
{"subject": "Diffusion of B along the coincidence interface of Cu(111) with Ta-terminated WC-type TaN(0001)", "series": ["Solutes and the host's own atoms diffusing along the coincidence interface of Cu(111) with Ta-terminated WC-type TaN(0001), in which the moving element changes", "Diffusion of B along interfaces of Cu (fcc), in which the liner or cap changes"], "method": "Plane-wave PAW r²SCAN, at a cutoff of 510 eV, with no spin–orbit coupling, zero-point energy, tunnelling or entropy. The periodic cell has 147 sites and one defect, 8.8 Å from its images. Its size is fixed, as are the atoms at its second interface, 14.7 Å away through the Cu and 11.0 Å on the other side. The perfect crystal's cell has 108 sites, and meshes that are about as dense. A learned potential proposed the defect's forms and the hops between them, some of several atoms at once, from 4.5 Å into the Cu, where heights are negative, to 1.0 Å beyond the interface. The guest wasn't tried on the sites of the TaN or inside that, where it may lie lower. An optimiser of ours then relaxed on r²SCAN's forces the forms that might be lowest, and the forms and saddles of the lowest routes, aiming at 0.03 eV/Å, on 6 k-points and with a Gaussian smearing of 0.25 eV. Those runs had no spin. Hops in which atoms pass from site to site in a ring round the cell were left out. Each relaxed hop was traced from end to end, in steps that move no atom by more than about 1 Å, so a short one may have no points but its ends and its top. No frequencies were calculated. Each energy is a single point on 33 k-points, with a search for lower electronic states, extrapolated from a smearing of 0.15 eV. There the program solves a few k-points and interpolates to the rest, and the search's trials take a coarser mesh. The other methods are such single points on r²SCAN's deciding structures, on 33 k-points, scaled to their own volume of Cu: PBEsol (480 eV, lengths × 0.9964) and RPBE (480 eV, lengths × 1.0269). Lengths, charges and moments are r²SCAN's. A route is a chain of hops that carries B on without end, at least partly along the named direction, and its migration barrier is its highest point over that defect's lowest form. Each activation energy counts from the lowest state in its own cell, so where the interface binds the mover it can have a higher one than the crystal and still carry more. An activation energy adds the cost of forming that defect from the lowest state of B in the same cell, with the host's atoms taken from or given to the perfect crystal. B was made to travel only as an interstitial.", "known_errors": "In random cases without a gap, a second search, twice as hard and on another potential, changed the easiest direction's value by 0.03 eV on average (2% of the mean value), and by over 0.1 eV in 4 of 32, and the other direction's by 0.02 eV on average (1% of the mean value), and by over 0.1 eV in 3 of 32. In tests, mostly of metals' grain boundaries, a new search in a cell of about twice the area changed the easiest direction's value by 0.15 eV on average (8% of the mean value), and by over 0.1 eV in 7 of 12, and the other direction's by 0.13 eV on average (6% of the mean value), and by over 0.1 eV in 3 of 11. One ordered boundary or interface at 0 K isn't a real one, which is more disordered and has many routes.", "lab_check": "This sort missed its lab check, of activation energies along wires' interfaces. Differences between liners or caps were off by 0.39 eV, or 128% of their measured size. Real liners and caps are often amorphous, and ours are crystals.", "clean_interface": {"method": "r²SCAN", "surface_cells_of_wire_and_partner": [4, 3], "angle_between_their_shortest_lattice_vectors_deg": 30.0, "wire_strain_percent": 0, "partner_principal_strains_percent": [-0.6, -0.6], "wire_thickness_A": 14.7, "partner_thickness_A": 11.0, "wire_atoms_in_a_full_layer": 12, "wire_atoms_added_at_the_interface": 0, "wires_outer_layers": [{"atoms": 12, "spacing_from_the_partners_first_layer_A": 2.31}], "pairs_across_the_interface": {"Cu-N": {"shortest_A": 3.84}, "Cu-Ta": {"shortest_A": 2.54, "within_3.62_A": {"pairs_per_nm2": 54.2, "mean_A": 2.9}}}, "work_of_separation_J_m2": 3.86, "work_of_parting_one_layer_within_the_wire_J_m2": 3.1, "found_by": "learned potentials' searches over translations and the number of the wire's atoms, with the lowest forms relaxed in r²SCAN. The orientation and termination were chosen, and the interface was kept sharp."}, "doubts": ["Some of these results are doubtful; see the notes after them."], "in_the_perfect_crystal": [{"defect": "B on a site", "searched": {"PET-MAD": {"starts": 5, "forms": 2}, "r²SCAN": {"forms": 2}}, "forms": [{"form": "A", "B": {"neighbours_A": {"Cu": [2.41, 2.41, 2.43, 2.44, 2.44, 2.46, 2.47, 2.49, 2.49, 2.5, 2.52, 2.53]}, "next_atom_beyond_those_A": 3.53, "Voronoi_volume_A3": 10.6, "from_the_nearest_Cu_site_A": 0.07, "Bader_charge_e": -0.37}, "over_the_lowest_form_eV": {"r²SCAN": 0.0}}], "lowest_form_over_the_lowest_state_of_B_here_eV": {"r²SCAN": 0.14, "PBEsol": 0.09, "RPBE": 0.42}}, {"defect": "B as an interstitial", "searched": {"PET-MAD": {"starts": 19, "forms": 1, "paths": 3}, "r²SCAN": {"forms": 1, "paths": 1}}, "forms": [{"form": "A", "B": {"neighbours_A": {"Cu": [1.94, 1.94, 1.94, 1.94, 1.94, 1.94]}, "next_atom_beyond_those_A": 3.11, "Voronoi_volume_A3": 7.3, "Bader_charge_e": -0.24}, "over_the_lowest_form_eV": {"r²SCAN": 0.0}}], "lowest_form_over_the_lowest_state_of_B_here_eV": {"r²SCAN": 0.0, "PBEsol": 0.0, "RPBE": 0.0}, "main_hops": [{"hop": 1, "between_forms": ["A", "A"], "atoms_that_move_A": [["B", 2.53]], "B_at_the_top": {"neighbours_A": {"Cu": [1.82, 1.82, 2.11, 2.11, 2.12, 2.12]}, "next_atom_beyond_those_A": 2.83, "Voronoi_volume_A3": 8.0, "Bader_charge_e": -0.16}, "top_over_its_two_ends_eV": {"r²SCAN": [0.96, 0.96]}, "top_over_the_lowest_form_eV": {"r²SCAN": 0.96}}], "lowest_route_in_any_direction": {"hops_in_a_repeat": 1, "repeat_A": 2.53, "highest_hop": 1, "migration_barrier_eV": {"r²SCAN": 0.96, "PBEsol": 0.98, "RPBE": 0.88}}}], "at_the_interface": [{"defect": "B on a site", "searched": {"PET-MAD": {"starts": 20, "forms": 4}, "r²SCAN": {"forms": 1}}, "forms": [{"form": "A", "B": {"height_A": -0.62, "neighbours_A": {"Cu": [2.09, 2.09, 2.09]}, "next_atom_beyond_those_A": 2.42, "Voronoi_volume_A3": 10.6, "from_the_nearest_Cu_site_A": 0.51, "Bader_charge_e": -0.78}, "over_the_lowest_form_eV": {"r²SCAN": 0.0}}], "lowest_form_over_the_lowest_state_of_B_here_eV": {"r²SCAN": 0.21, "PBEsol": 0.2, "RPBE": 0.38}}, {"defect": "B as an interstitial", "searched": {"PET-MAD": {"starts": 66, "forms": 8, "paths": 93}, "r²SCAN": {"forms": 4, "paths": 5, "further_tops_looked_at": 8}}, "forms": [{"form": "A", "B": {"height_A": -0.51, "neighbours_A": {"Cu": [2.03, 2.03, 2.03, 2.28], "Ta": [2.39, 2.4, 2.4]}, "next_atom_beyond_those_A": 2.79, "Voronoi_volume_A3": 9.6, "Bader_charge_e": -0.81}, "over_the_lowest_form_eV": {"r²SCAN": 0.0}}, {"form": "B", "B": {"height_A": -0.34, "neighbours_A": {"Cu": [1.97, 1.97, 1.97], "Ta": [2.29, 2.29, 2.29]}, "next_atom_beyond_those_A": 2.94, "Voronoi_volume_A3": 9.5, "Bader_charge_e": -0.93}, "over_the_lowest_form_eV": {"r²SCAN": 0.18}}, {"form": "C", "B": {"height_A": -0.53, "neighbours_A": {"Cu": [1.99, 2.05, 2.09]}, "next_atom_beyond_those_A": 2.32, "Voronoi_volume_A3": 9.6, "Bader_charge_e": -0.75}, "atoms_between_sites": ["B", "Cu", "Cu", "Cu"], "host_atoms_well_off_their_sites": 3, "over_the_lowest_form_eV": {"r²SCAN": 0.22}}, {"form": "D", "B": {"height_A": -0.38, "neighbours_A": {"Cu": [1.91, 2.0, 2.03, 2.52], "Ta": [2.19, 2.27, 2.52]}, "next_atom_beyond_those_A": 3.04, "Voronoi_volume_A3": 9.5, "Bader_charge_e": -0.8}, "atoms_between_sites": ["B", "Cu", "Cu"], "host_atoms_well_off_their_sites": 2, "over_the_lowest_form_eV": {"r²SCAN": 0.33}}], "lowest_form_over_the_lowest_state_of_B_here_eV": {"r²SCAN": 0.0, "PBEsol": 0.0, "RPBE": 0.0}, "main_hops": [{"hop": 1, "between_forms": ["A", "D"], "atoms_that_move_A": [["B", 1.32]], "B_at_the_top": {"height_A": -0.38, "neighbours_A": {"Cu": [1.91, 2.0, 2.03, 2.52], "Ta": [2.19, 2.27, 2.52]}, "next_atom_beyond_those_A": 3.04, "Voronoi_volume_A3": 9.5, "Bader_charge_e": -0.8}, "top": "Its higher end, as no barrier was found between the two.", "top_over_its_two_ends_eV": {"r²SCAN": [0.33, 0.0]}, "top_over_the_lowest_form_eV": {"r²SCAN": 0.33}}, {"hop": 2, "between_forms": ["C", "B"], "atoms_that_move_A": [["B", 1.46], ["Cu", 1.11], ["Cu", 1.03], ["Cu", 0.84]], "B_at_the_top": {"height_A": -0.43, "neighbours_A": {"Cu": [1.91, 1.95, 2.14, 2.22], "Ta": [2.2, 2.24]}, "next_atom_beyond_those_A": 2.8, "Voronoi_volume_A3": 9.3, "Bader_charge_e": -0.8}, "top_over_its_two_ends_eV": {"r²SCAN": [0.13, 0.17]}, "top_over_the_lowest_form_eV": {"r²SCAN": 0.35}}, {"hop": 3, "between_forms": ["C", "D"], "atoms_that_move_A": [["Cu", 1.94], ["Cu", 1.45], ["Cu", 1.41], ["Cu", 1.3], ["Cu", 0.87], ["Cu", 0.83], ["Cu", 0.82]], "Cu_at_the_top": {"height_A": -1.54, "neighbours_A": {"B": [1.92], "Cu": [2.28, 2.41, 2.42, 2.43, 2.47, 2.47, 2.51, 2.72], "Ta": [2.7]}, "next_atom_beyond_those_A": 3.12, "Voronoi_volume_A3": 10.7, "Bader_charge_e": -0.11}, "top_over_its_two_ends_eV": {"r²SCAN": [0.22, 0.12]}, "top_over_the_lowest_form_eV": {"r²SCAN": 0.45}}], "lowest_route_along_[-101]": {"hops_in_a_repeat": 6, "repeat_A": {"[-101]": 2.53, "[1-21]": 4.38}, "highest_hop": 3, "migration_barrier_eV": {"r²SCAN": 0.45, "PBEsol": 0.44, "RPBE": 0.29}}, "lowest_route_along_[1-21]": {"hops_in_a_repeat": 6, "repeat_A": {"[-101]": 2.53, "[1-21]": 4.38}, "highest_hop": 3, "migration_barrier_eV": {"r²SCAN": 0.45, "PBEsol": 0.44, "RPBE": 0.29}}}], "result": {"in the perfect crystal": {"carried_in_r²SCAN_by": "B as an interstitial", "activation_energy_eV": {"r²SCAN": 0.96, "PBEsol": 0.98, "RPBE": 0.88}}, "along [-101]": {"carried_in_r²SCAN_by": "B as an interstitial", "activation_energy_eV": {"r²SCAN": 0.45, "PBEsol": 0.44, "RPBE": 0.29}}, "along [1-21]": {"carried_in_r²SCAN_by": "B as an interstitial", "activation_energy_eV": {"r²SCAN": 0.45, "PBEsol": 0.44, "RPBE": 0.29}}, "segregation_energy_eV_negative_if_bound": {"r²SCAN": -1.47, "PBEsol": -1.41, "RPBE": -1.43}, "easiest_top_over_the_lowest_state_in_the_perfect_crystal_eV": {"r²SCAN": -1.02, "PBEsol": -0.97, "RPBE": -1.14}, "easiest_direction_less_the_perfect_crystal_eV": {"r²SCAN": -0.51, "PBEsol": -0.54, "RPBE": -0.59}, "agreement": "The methods agree on the sign. In r²SCAN, PBEsol and RPBE the activation energy is lower along the interface. They span 0.08 eV, or 14% of the largest.", "with_the_segregation_energy_counted": {"about": "That difference plus the segregation energy is the change in the activation energy of the flux of B, while it's dilute and in equilibrium with the perfect crystal. A strongly bound one soon fills its sites, and then gains less.", "easiest_direction_less_the_perfect_crystal_eV": {"r²SCAN": -1.98, "PBEsol": -1.95, "RPBE": -2.02}, "agreement": "The methods agree on the sign. In r²SCAN, PBEsol and RPBE that flux has a lower activation energy along the interface. They span 0.07 eV, or 3% of the largest."}, "log10_rates": {"about": "The common logarithm of (kT/h) exp(−E/kT), per second, with that activation energy as E. The prefactor is assumed, and entropies and correlation are left out, so it may be off by a few powers of ten.", "at_100_C": {"easiest direction": {"r²SCAN": 6.8, "PBEsol": 6.9, "RPBE": 9.0, "spread": 2.2}, "perfect crystal": {"r²SCAN": -0.1, "PBEsol": -0.3, "RPBE": 1.0, "spread": 1.3}}, "at_400_C": {"easiest direction": {"r²SCAN": 9.8, "PBEsol": 9.9, "RPBE": 11.0, "spread": 1.2}, "perfect crystal": {"r²SCAN": 6.0, "PBEsol": 5.8, "RPBE": 6.6, "spread": 0.8}}}}, "structures": {"of": "B as an interstitial, at the interface, relaxed in r²SCAN", "cell_A": [[7.5849, 4.3791, 0.0], [-7.5849, 4.3791, 0.0], [0.0, 0.0, 25.7241]], "interface_at_z_A": 12.86, "symbols": "Cu Cu Cu Cu N N N Ta Ta Ta Cu Cu Cu Cu N N N Ta Ta Ta Cu Cu Cu Cu N N N Ta Ta Ta Cu Cu Cu Cu Cu Cu Cu Cu Cu Cu Cu Cu Cu Cu Cu Cu Cu Cu Cu Cu Cu Cu Cu Cu Ta Ta Ta N N N Ta Ta Ta N N N Ta Ta Ta Cu Cu Cu Cu Cu Cu Cu Cu Cu Cu Cu Cu Cu Cu Cu Cu Cu Cu Cu Cu Cu Cu Cu Cu Ta Ta Ta N N N Ta Ta Ta N N N Ta Ta Ta Cu Cu Cu Cu Cu Cu Cu Cu Cu Cu Cu Cu Cu Cu Cu Cu Cu Cu Cu Cu Cu Cu Cu Cu Ta Ta Ta N N N Ta Ta Ta N N N Ta Ta Ta B", "lowest_form_A": [[0.8, 1.46, 24.98], [-0.38, 3.5, 25.01], [2.15, 3.8, 25.01], [3.15, 1.46, 25.01], [2.48, 4.38, 21.23], [2.49, 1.46, 21.23], [-0.05, 2.93, 21.23], [1.62, 0.02, 22.7], [4.19, 1.46, 22.7], [1.63, 2.9, 22.7], [-1.73, 5.84, 24.98], [-2.91, 7.88, 25.01], [-0.38, 8.18, 25.01], [0.62, 5.84, 25.01], [-0.05, 8.76, 21.23], [-0.04, 5.84, 21.23], [-2.58, 7.31, 21.23], [-0.9, 4.4, 22.7], [1.66, 5.84, 22.7], [-0.9, 7.28, 22.7], [3.32, 5.84, 24.98], [2.14, 7.88, 25.01], [4.68, 8.18, 25.01], [5.68, 5.84, 25.01], [5.01, 8.76, 21.23], [5.01, 5.84, 21.23], [2.48, 7.31, 21.23], [4.15, 4.4, 22.7], [6.72, 5.84, 22.7], [4.15, 7.28, 22.7], [2.03, 0.7, 1.36], [0.84, 2.92, 1.37], [3.33, 2.92, 1.36], [4.58, 0.77, 1.36], [3.33, 0.0, 3.41], [2.07, 2.19, 3.43], [-0.46, 2.2, 3.43], [0.79, 0.01, 3.43], [0.8, 1.48, 5.49], [-0.46, 3.66, 5.51], [2.06, 3.65, 5.51], [3.34, 1.46, 5.47], [2.06, 0.75, 7.52], [0.78, 2.94, 7.61], [3.34, 2.92, 7.54], [4.62, 0.73, 7.52], [3.33, 0.0, 9.51], [2.08, 2.24, 9.57], [-0.48, 2.12, 9.63], [0.83, 0.03, 9.59], [2.6, 3.64, 11.78], [3.38, 1.39, 11.58], [1.05, 1.66, 11.72], [-0.72, 3.18, 11.78], [1.62, 0.01, 14.0], [4.18, 1.47, 14.0], [1.61, 2.9, 14.04], [2.48, 4.37, 15.49], [2.48, 1.46, 15.48], [-0.06, 2.93, 15.49], [1.64, 0.0, 16.91], [4.16, 1.46, 16.91], [1.64, 2.92, 16.92], [5.01, 0.0, 18.36], [2.48, 1.46, 18.36], [-0.05, 2.92, 18.36], [1.64, 0.0, 19.8], [4.17, 1.46, 19.8], [1.64, 2.92, 19.81], [-0.49, 5.08, 1.37], [-1.69, 7.29, 1.36], [0.8, 7.3, 1.36], [2.04, 5.15, 1.37], [0.8, 4.38, 3.44], [-0.46, 6.56, 3.43], [-2.98, 6.58, 3.43], [-1.74, 4.38, 3.43], [-1.71, 5.84, 5.49], [-2.99, 8.03, 5.48], [-0.46, 8.03, 5.48], [0.81, 5.84, 5.51], [-0.43, 5.12, 7.61], [-1.72, 7.3, 7.54], [0.8, 7.31, 7.54], [2.06, 5.08, 7.61], [0.8, 4.38, 10.07], [-0.51, 6.62, 9.62], [-2.97, 6.54, 9.59], [-1.68, 4.34, 9.57], [-0.34, 8.56, 11.79], [0.54, 6.31, 11.77], [-1.66, 5.53, 11.72], [-2.59, 7.66, 11.79], [-0.9, 4.42, 14.04], [1.67, 5.83, 14.04], [-0.91, 7.31, 14.02], [-0.05, 8.76, 15.48], [-0.04, 5.84, 15.49], [-2.58, 7.31, 15.48], [-0.89, 4.38, 16.92], [1.64, 5.84, 16.92], [-0.89, 7.3, 16.91], [2.48, 4.38, 18.36], [-0.05, 5.84, 18.36], [-2.58, 7.3, 18.36], [-0.89, 4.38, 19.81], [1.64, 5.84, 19.81], [-0.89, 7.3, 19.81], [4.56, 5.08, 1.36], [3.36, 7.29, 1.36], [5.85, 7.3, 1.36], [7.1, 5.15, 1.36], [5.85, 4.38, 3.42], [4.59, 6.56, 3.43], [2.06, 6.58, 3.43], [3.32, 4.38, 3.43], [3.32, 5.83, 5.49], [2.06, 8.04, 5.47], [4.59, 8.02, 5.48], [5.85, 5.84, 5.48], [4.6, 5.11, 7.54], [3.32, 7.28, 7.52], [5.85, 7.29, 7.54], [7.12, 5.11, 7.54], [5.86, 4.38, 9.65], [4.56, 6.57, 9.59], [2.02, 6.56, 9.57], [3.4, 4.39, 9.63], [4.52, 8.03, 11.59], [5.34, 5.68, 11.79], [3.03, 5.94, 11.72], [2.12, 8.1, 11.59], [4.18, 4.39, 14.02], [6.7, 5.82, 14.02], [4.16, 7.28, 14.0], [5.0, 8.76, 15.48], [5.01, 5.84, 15.48], [2.48, 7.31, 15.48], [4.16, 4.38, 16.91], [6.69, 5.84, 16.91], [4.17, 7.3, 16.91], [7.54, 4.38, 18.36], [5.01, 5.84, 18.36], [2.48, 7.3, 18.36], [4.17, 4.38, 19.81], [6.69, 5.84, 19.81], [4.17, 7.3, 19.8], [0.8, 4.39, 12.35]], "top_of_the_easiest_route_A": [[0.8, 1.46, 24.98], [-0.38, 3.5, 25.01], [2.15, 3.8, 25.01], [3.15, 1.46, 25.01], [2.48, 4.38, 21.23], [2.49, 1.46, 21.23], [-0.05, 2.93, 21.23], [1.62, 0.02, 22.7], [4.19, 1.46, 22.7], [1.63, 2.9, 22.7], [-1.73, 5.84, 24.98], [-2.91, 7.88, 25.01], [-0.38, 8.18, 25.01], [0.62, 5.84, 25.01], [-0.05, 8.76, 21.23], [-0.04, 5.84, 21.23], [-2.58, 7.31, 21.23], [-0.9, 4.4, 22.7], [1.66, 5.84, 22.7], [-0.9, 7.28, 22.7], [3.32, 5.84, 24.98], [2.14, 7.88, 25.01], [4.68, 8.18, 25.01], [5.68, 5.84, 25.01], [5.01, 8.76, 21.23], [5.01, 5.84, 21.23], [2.48, 7.31, 21.23], [4.15, 4.4, 22.7], [6.72, 5.84, 22.7], [4.15, 7.28, 22.7], [2.05, 0.63, 1.35], [0.85, 2.84, 1.35], [3.33, 2.85, 1.35], [4.58, 0.7, 1.36], [3.34, -0.14, 3.41], [2.08, 2.05, 3.41], [-0.45, 2.05, 3.4], [0.81, -0.14, 3.41], [0.82, 1.26, 5.46], [-0.45, 3.43, 5.44], [2.08, 3.45, 5.48], [3.35, 1.26, 5.47], [2.1, 0.48, 7.52], [0.83, 2.65, 7.52], [3.37, 2.67, 7.53], [4.62, 0.47, 7.54], [3.32, -0.33, 9.59], [2.14, 1.91, 9.56], [-0.46, 1.86, 9.59], [0.83, -0.29, 9.58], [2.26, 3.44, 11.62], [3.25, 1.0, 11.69], [0.94, 1.36, 11.61], [-0.49, 3.19, 11.76], [1.64, 0.07, 14.06], [4.17, 1.52, 14.03], [1.61, 2.96, 14.03], [2.48, 4.42, 15.49], [2.48, 1.51, 15.51], [-0.05, 2.97, 15.51], [1.64, 0.03, 16.93], [4.16, 1.49, 16.92], [1.64, 2.95, 16.92], [5.0, 0.02, 18.36], [2.48, 1.48, 18.37], [-0.05, 2.94, 18.37], [1.64, 0.01, 19.81], [4.16, 1.47, 19.81], [1.64, 2.93, 19.81], [-0.48, 5.0, 1.35], [-1.68, 7.22, 1.35], [0.8, 7.23, 1.35], [2.05, 5.08, 1.36], [0.81, 4.24, 3.41], [-0.45, 6.42, 3.4], [-2.98, 6.44, 3.41], [-1.73, 4.24, 3.41], [-1.71, 5.63, 5.45], [-2.97, 7.83, 5.46], [-0.44, 7.83, 5.45], [0.82, 5.64, 5.46], [-0.43, 4.8, 7.45], [-1.71, 7.03, 7.48], [0.84, 7.05, 7.51], [2.08, 4.85, 7.56], [0.83, 4.0, 9.62], [-0.44, 6.13, 9.41], [-2.95, 6.24, 9.62], [-1.68, 4.04, 9.57], [-0.52, 7.38, 11.32], [0.66, 5.32, 11.72], [-1.83, 5.38, 11.76], [-2.94, 7.54, 11.77], [-0.89, 4.43, 14.04], [1.66, 5.89, 14.04], [-0.91, 7.32, 14.0], [-0.06, 8.8, 15.5], [-0.04, 5.88, 15.5], [-2.59, 7.34, 15.5], [-0.9, 4.41, 16.92], [1.64, 5.87, 16.92], [-0.89, 7.33, 16.92], [2.48, 4.4, 18.36], [-0.05, 5.86, 18.36], [-2.58, 7.32, 18.36], [-0.89, 4.39, 19.81], [1.64, 5.85, 19.81], [-0.89, 7.31, 19.81], [4.57, 5.0, 1.35], [3.37, 7.22, 1.35], [5.86, 7.23, 1.35], [7.11, 5.07, 1.36], [5.87, 4.24, 3.4], [4.61, 6.42, 3.41], [2.08, 6.44, 3.41], [3.33, 4.24, 3.42], [3.34, 5.64, 5.47], [2.08, 7.84, 5.47], [4.61, 7.82, 5.48], [5.88, 5.64, 5.45], [4.61, 4.86, 7.49], [3.34, 7.04, 7.54], [5.88, 7.02, 7.52], [7.15, 4.85, 7.51], [5.86, 4.05, 9.5], [4.6, 6.24, 9.57], [2.04, 6.24, 9.65], [3.41, 4.1, 9.59], [4.64, 7.67, 11.55], [5.76, 5.36, 11.67], [3.3, 5.6, 11.75], [1.94, 7.62, 11.78], [4.16, 4.43, 14.04], [6.7, 5.91, 14.06], [4.13, 7.33, 13.99], [5.0, 8.8, 15.48], [5.0, 5.88, 15.5], [2.48, 7.34, 15.5], [4.16, 4.41, 16.92], [6.69, 5.87, 16.93], [4.16, 7.33, 16.91], [7.53, 4.4, 18.37], [5.01, 5.86, 18.36], [2.48, 7.32, 18.36], [4.17, 4.39, 19.81], [6.69, 5.85, 19.81], [4.17, 7.31, 19.81], [-0.11, 0.05, 12.54]]}, "notes_on_the_results": {"doubts": ["For B as an interstitial, at the interface: at its highest point in either direction the two sides have sheared by 0.4 Å, which one defect couldn't do to a wide interface, so that barrier may depend on the cell's width.", "For B as an interstitial, at the interface: its highest hop along [-101] moves 7 atoms at once, by 8.6 Å in all, in a cell only 8.8 Å wide, so its barrier may depend on that width.", "For B as an interstitial, at the interface: its highest hop along [1-21] moves 7 atoms at once, by 8.6 Å in all, in a cell only 8.8 Å wide, so its barrier may depend on that width."]}, "run_times": ["search for forms and paths on the learned potential PET-MAD, 18 runs (108 to 148 atoms): 2 to 624 s each on 8 vCPUs (AMD EPYC, Intel Xeon).", "search for forms and paths on the learned potential PET-MAD (148 atoms): 1,093 s on 16 vCPUs (AMD EPYC).", "force constants on the learned potential PET-MAD, from which DFT's optimiser starts, 9 runs (147 to 148 atoms): 45 to 81 s each on 8 vCPUs (AMD EPYC, Intel Xeon).", "r²SCAN relaxations of forms, paths and saddles in the DFT code, 13 runs (147 to 148 atoms): 12 to 92 s each on one H100.", "r²SCAN single point, with a search for lower electronic states, in the DFT code, 11 runs (108 to 148 atoms): 36 to 88 s each on one H100.", "PBEsol stresses of the perfect crystal, for its lattice, in the DFT code (1 atoms): 4 s on 16 vCPUs (AMD EPYC).", "PBEsol single point, with a search for lower electronic states, in the DFT code, 7 runs (108 to 148 atoms): 25 to 41 s each on one H100.", "RPBE stresses of the perfect crystal, for its lattice, in the DFT code (1 atoms): 5 s on 16 vCPUs (AMD EPYC).", "RPBE single point, with a search for lower electronic states, in the DFT code, 7 runs (108 to 148 atoms): 26 to 43 s each on one H100.", "r²SCAN single point, with a search for lower electronic states, in the DFT code (147 atoms): 59 s on one H200.", "PBEsol single point, with a search for lower electronic states, in the DFT code (147 atoms): 34 s on one H200.", "RPBE single point, with a search for lower electronic states, in the DFT code (147 atoms): 35 s on one H200.", "r²SCAN relaxations of forms, paths and saddles in the DFT code, 3 runs (108 to 109 atoms): 362 to 782 s each on 8 vCPUs (AMD EPYC 9755, Intel Xeon)."]}